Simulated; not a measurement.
{"material": "R-3m RbDyO₂(0001) on R3m InSe(0001)", "family": "junctions of semiconductors and insulators", "design": {"substrate": "InSe R3m", "film": "RbDyO2", "fit": 1}, "method": "One abrupt interface between two stoichiometric slabs in vacuum, at 0 K, with the film strained to the substrate. Indices are on the axes of each space group's standard setting. Each crystal was relaxed beforehand in r²SCAN+rVV10 in VASP. The learned potential PET-MAD ranked its faces and endings, and with D3 chose the arrangement, and but for magnetic metals and some other magnets set the film's thinning and inner displacements and each slab's far face, which DFT holds as they are. r²SCAN+rVV10 in our DFT code (PAW, 480 eV, dipole correction) relaxed up to 6 Å on each side of the interface, and the same atoms of each slab alone, for up to three pairs of endings. The values are those of the pair with the highest work of separation less the cost of its two cuts, which is the potential's less what the bare slabs gain in DFT. Band edges are those of the unstrained bulk crystals in HSE06, plus any spin–orbit shift from r²SCAN in VASP, lined up by the atoms' potentials in each slab's middle, and followed to the interface along any field there.", "check_against_measurements": {"summary": "The valence offsets were compared with published measurements on 103 pairs, whatever face was measured, and the conduction offsets on 40, many of them derived from measured gaps. They were 0.91 and 0.93 eV off (root mean square). Half of the valence offsets were within 0.38 eV, but 19 missed by over 1 eV, and the worst by 3.9 eV. Sorted afterwards, those with a face that is said to be made neutral by a partly filled plane, or with a warning of a field, did no better than predicting no change, and those with a gap of over 6 eV were about 1.2 eV off. The work and the dipole are unchecked. About a fifth of the library was added after this comparison: most of its magnets, ordered alloys and semimetals, every crystal of over 24 atoms, and those with Pr, Nd or a noble gas.", "properties": {"valence offset": {"bar": "missed, with a mean error in a change of 0.92 eV, against a bar of 0.35 and 1.76 for predicting no change", "least_change_taken_as_resolved": "0.95 eV"}, "conduction offset": {"bar": "missed, with a mean error in a change of 0.70 eV, against a bar of 0.35 and 1.42 for predicting no change", "least_change_taken_as_resolved": "0.95 eV"}}}, "known_limit": "Where our DFT code holds a lanthanide's 4f shell in the core, it uses pslibrary's PAW files with an added f projector. That projector was set by agreement with VASP, so a repeat in VASP isn't wholly independent. Our DFT code often warns that a k-mesh, which is shifted off Γ, lacks the crystal's symmetry. For 107 bulk crystals with that warning, the HSE06 gaps were within 0.1 eV of VASP's. Its effect on the slabs is untested.", "warnings": ["The 4f electrons of Dy are held in the core, as for a trivalent atom, by pslibrary's PAW files with an added f projector that was set by agreement with VASP.", "Nothing tests how far the two crystals would react in time, or whether this interface could be grown. Other faces, endings or oxygen contents can give very different values."], "caution": "Some of these results are doubtful; see the notes after them.", "substrate": {"formula": "InSe", "space_group": "R3m", "lattice_lengths_A": [4.022, 4.022, 25.297], "face": "(0001)", "cells_in_the_ending": 1, "outer_planes_before_relaxing": "Se, In at 1.3 Å", "on_the_relaxed_bare_face": "each element's outermost atom lies at a depth of 0.0 Å for Se and 1.3 Å for In", "hse06_gap_eV": 1.12, "r2scan_rvv10_gap_without_spin_orbit_coupling_eV": 0.8, "spin_orbit_coupling_included": true, "bare_ionisation_energy_eV": 5.68, "bare_electron_affinity_eV": 4.55}, "film": {"formula": "RbDyO2", "space_group": "R-3m", "lattice_lengths_A": [3.466, 3.466, 19.428], "face": "(0001)", "cells_in_the_ending": 2, "outer_planes_before_relaxing": "Rb, O₂ at 2.1 Å", "on_the_relaxed_bare_face": "each element's outermost atom lies at a depth of 0.0 Å for Rb, 1.8 Å for O and 2.9 Å for Dy", "note": "The lattice lengths are the unstrained crystal's, and the bare levels the strained film's.", "hse06_gap_eV": 5.04, "r2scan_rvv10_gap_without_spin_orbit_coupling_eV": 4.04, "spin_orbit_coupling_included": true, "bare_ionisation_energy_eV": 2.3, "bare_electron_affinity_eV": -2.73}, "fit": "4 cells of RbDyO₂(0001) on 3 of InSe(0001), with [11-20] along [10-10], in 42.0 Å² and 84 atoms; the film is strained by +0.5% and +0.5% in the plane and −0.2% along its normal", "values": {"valence_offset_eV": 0.78, "conduction_offset_eV": 4.69, "work_of_separation_J_per_m2": 0.29, "shortest_distance_across_A": 3.62, "interface_dipole_eV": -2.6, "alignment": "staggered (type II), with the lower conduction edge in InSe and the higher valence edge in RbDyO₂"}, "standard_errors": {"valence_offset_eV": 0.2, "conduction_offset_eV": 0.2, "interface_dipole_eV": 0.2}, "definitions": {"valence_offset_eV": "The film's valence edge less the substrate's.", "conduction_offset_eV": "The film's conduction edge less the substrate's.", "work_of_separation_J_per_m2": "The energy to part the interface into two relaxed slabs, with the film still strained.", "shortest_distance_across_A": "The shortest distance between an atom of the substrate and one of the film.", "interface_dipole_eV": "How far joining raises the film's levels against the substrate's, from where a common vacuum level puts them.", "standard_errors": "Rough allowances for tied endings, a field in a slab, charge in r²SCAN's bands or a semimetal's gap on the k-mesh. They aren't statistical, and leave out the method's own error."}, "search": ["the learned potential PET-MAD, with D3's dispersion, relaxed 32 placings, and has a work of separation of 0.49 J/m² for this one", "InSe ends, before relaxing and in one cell of its face, in Se, In at 1.3 Å", "RbDyO₂(0001) is made neutral by a partly filled outer plane, and ends, before relaxing and in 2 cells of its face, in Rb, O₂ at 2.1 Å", "the potential has no spin, and was given Y in place of Dy"], "other_endings": [], "bonding": "shortest distance across 3.62 Å (Rb–Se, the film's atom first); contacts within 1.17 times their covalent radii and 0.7 Å of both atoms' shortest: Rb–Se 4.8 per nm² at 3.62–3.67 Å", "structure": {"cell_A": [[0.0, 6.966, 0.0], [-6.033, -3.483, 0.0], [0.0, 0.0, 57.6]], "symbols": "Se In In Se Se In In Se Se In In Se Se In In Se Se In In Se Se In In Se Se In In Se Se In In Se Se In In Se Rb O O Dy Dy O O Rb Rb O O Dy Dy O O Rb Rb O O Dy Dy O O Rb Rb O O Dy Dy O O Rb Rb O O Dy Dy O O Rb Rb O O Dy Dy O O Rb", "substrate_atoms": 36, "positions_from_the_learned_potential_A": [[-2.01, 3.49, 6.67], [-4.02, 2.33, 7.94], [-4.02, 2.32, 10.74], [-0.0, 0.0, 12.01], [-4.02, 2.32, 15.11], [-2.01, 1.16, 16.38], [-2.01, 1.16, 19.17], [-4.02, 2.32, 20.44], [-2.01, 1.16, 23.55], [-4.03, -0.0, 24.8], [-5.99, 3.44, 27.61], [-2.01, 1.15, 28.84], [-4.02, 0.01, 6.67], [-6.03, -1.15, 7.94], [-0.0, 2.32, 10.74], [-2.01, 3.48, 12.01], [-0.0, 2.32, 15.11], [-4.02, -2.32, 16.38], [-4.02, -2.32, 19.17], [0.0, 2.32, 20.44], [-4.02, -2.32, 23.55], [-6.03, 3.48, 24.8], [-1.99, 3.52, 27.58], [-4.0, 4.63, 28.94], [-6.03, -3.48, 6.67], [-2.01, -1.15, 7.94], [-2.01, -1.16, 10.74], [-4.02, 0.0, 12.01], [-2.01, -1.16, 15.11], [-6.03, 1.16, 16.38], [0.0, 4.64, 19.17], [-2.01, -1.16, 20.44], [-0.0, 4.64, 23.55], [-2.01, 3.49, 24.79], [-4.07, -0.02, 27.61], [-0.01, 4.63, 28.99], [-1.68, 2.84, 50.93], [-5.89, -0.65, 48.99], [-2.75, 4.58, 49.1], [-3.84, 2.83, 48.0], [-0.8, 1.09, 47.86], [-1.85, 2.83, 46.75], [-4.79, 1.09, 46.8], [-2.82, 4.58, 44.7], [-5.83, -0.65, 44.7], [-0.81, 4.58, 42.61], [-3.82, 2.84, 42.61], [-4.83, -2.39, 41.47], [-1.81, 2.84, 41.47], [-2.82, 1.1, 40.33], [-5.83, -0.65, 40.33], [-3.82, 2.84, 38.24], [-0.81, 4.58, 38.24], [-1.79, 2.84, 36.27], [-4.87, -2.38, 36.21], [-5.82, -0.64, 34.96], [-2.83, 1.1, 35.11], [-3.77, 2.84, 34.02], [-0.88, 1.1, 33.91], [-1.99, 2.87, 31.99], [-1.68, -0.65, 50.93], [-5.89, 2.84, 48.99], [-2.75, 1.09, 49.1], [-3.84, -0.65, 48.0], [-0.8, 4.58, 47.86], [-1.85, -0.65, 46.75], [-4.79, -2.39, 46.8], [-2.82, 1.1, 44.7], [-5.83, 2.84, 44.7], [-0.81, 1.1, 42.61], [-3.82, -0.65, 42.61], [-4.83, 1.1, 41.47], [-1.81, -0.65, 41.47], [-2.82, 4.58, 40.33], [-5.83, 2.84, 40.33], [-3.82, -0.65, 38.24], [-0.81, 1.1, 38.24], [-1.79, -0.64, 36.27], [-4.87, 1.1, 36.21], [-5.82, 2.84, 34.96], [-2.83, 4.58, 35.11], [-3.77, -0.64, 34.02], [-0.88, 4.59, 33.9], [-1.98, -0.64, 31.98]], "relaxed_positions_A": [[-2.01, 3.49, 6.67], [-4.02, 2.33, 7.94], [-4.02, 2.32, 10.74], [0.0, 0.0, 12.01], [-4.02, 2.32, 15.11], [-2.01, 1.16, 16.38], [-2.01, 1.16, 19.17], [-4.02, 2.32, 20.44], [-2.01, 1.16, 23.55], [-4.03, -0.0, 24.8], [-6.0, 3.46, 27.6], [-2.01, 1.16, 28.82], [-4.02, 0.01, 6.67], [-6.03, -1.15, 7.94], [0.0, 2.32, 10.74], [-2.01, 3.48, 12.01], [0.0, 2.32, 15.11], [-4.02, -2.32, 16.38], [-4.02, -2.32, 19.17], [0.0, 2.32, 20.44], [-4.02, -2.32, 23.55], [-6.03, 3.48, 24.8], [-2.01, 3.51, 27.58], [-4.01, 4.63, 28.92], [-6.03, -3.48, 6.67], [-2.01, -1.15, 7.94], [-2.01, -1.16, 10.74], [-4.02, 0.0, 12.01], [-2.01, -1.16, 15.11], [-6.03, 1.16, 16.38], [0.0, 4.64, 19.17], [-2.01, -1.16, 20.44], [0.0, 4.64, 23.55], [-2.01, 3.49, 24.79], [-4.05, -0.03, 27.6], [-0.01, 4.64, 28.92], [-1.69, 2.85, 50.94], [-5.89, -0.64, 49.0], [-2.75, 4.59, 49.11], [-3.85, 2.84, 48.01], [-0.8, 1.1, 47.87], [-1.85, 2.84, 46.76], [-4.8, 1.1, 46.81], [-2.82, 4.59, 44.71], [-5.84, -0.64, 44.71], [-0.81, 4.59, 42.62], [-3.83, 2.85, 42.62], [-4.83, -2.38, 41.48], [-1.82, 2.85, 41.48], [-2.82, 1.1, 40.34], [-5.84, -0.64, 40.34], [-3.83, 2.85, 38.25], [-0.81, 4.59, 38.25], [-1.78, 2.85, 36.2], [-4.87, -2.38, 36.14], [-5.82, -0.64, 34.94], [-2.83, 1.11, 35.09], [-3.77, 2.85, 33.98], [-0.89, 1.11, 33.87], [-1.96, 2.86, 32.02], [-1.69, -0.64, 50.94], [-5.89, 2.84, 49.0], [-2.75, 1.1, 49.11], [-3.85, -0.64, 48.01], [-0.8, 4.58, 47.87], [-1.85, -0.64, 46.76], [-4.8, -2.38, 46.81], [-2.82, 1.1, 44.71], [-5.84, 2.85, 44.71], [-0.81, 1.1, 42.62], [-3.83, -0.64, 42.62], [-4.83, 1.1, 41.48], [-1.82, -0.64, 41.48], [-2.82, 4.59, 40.34], [-5.84, 2.85, 40.34], [-3.83, -0.64, 38.25], [-0.81, 1.1, 38.25], [-1.78, -0.64, 36.2], [-4.87, 1.11, 36.14], [-5.82, 2.85, 34.94], [-2.83, 4.59, 35.09], [-3.77, -0.64, 33.98], [-0.89, 4.59, 33.87], [-1.95, -0.64, 32.01]], "largest_force_eV_per_A": 0.014}, "notes_on_the_results": {"warnings": ["The slab of InSe carries a field, by which its levels are put 0.17 eV lower at the interface than in its middle. The values are less sure for that.", "Alone, the slab of RbDyO₂ has states deep in its gap, as a face that isn't fully reconstructed does. Its bare levels, the dipole and the work may therefore be far from a real surface's, and so may the line-up where the crystals hardly bond.", "In r²SCAN's narrower gaps the two crystals' bands overlap, so charge that passes between them may make the offsets too small."]}, "run_times": ["structure search with the learned potential PET-MAD and D3 (84 atoms): 147 s on 16 vCPUs (AMD EPYC).", "r²SCAN+rVV10 potentials and edges of a bulk crystal in our DFT code, 2 runs (4 atoms): 6 to 8 s each on 16 vCPUs (AMD EPYC, Intel Xeon).", "HSE06 band edges of a bulk crystal in our DFT code (4 atoms): 13 s on 16 vCPUs (AMD EPYC).", "HSE06 band edges of a bulk crystal in our DFT code (4 atoms): 16 s on 16 vCPUs (AMD EPYC).", "r²SCAN+rVV10 relaxation of a slab in our DFT code, 2 runs (36 to 84 atoms): 30 to 805 s each on 16 vCPUs (AMD EPYC).", "r²SCAN+rVV10 single point of a slab in our DFT code, 3 runs (36 to 84 atoms): 26 to 184 s each on 16 vCPUs (AMD EPYC).", "r²SCAN+rVV10 relaxation of a slab in our DFT code (48 atoms): 126 s on 16 vCPUs (AMD EPYC)."]}